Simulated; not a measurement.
{"formula": "Sc3Rh3Ge2Si", "space_group": "P-62m", "property": "orbital make-up of the electronic states", "method": {"name": "r²SCAN, with Löwdin's projections of the states", "program": "our DFT code", "known_error": "In our tests on 61 crystals, our DFT code and VASP agreed within 0.05 eV on a centre and 1 point on a share nine times in ten, but another choice of orbitals often changes a share by 10 to 60% of itself, and typically moves a centre by 0.1 eV, or by 0.3 for an early metal's d and 0.7 for a metal's p."}, "notes": ["Our DFT code projects the states on free atoms' orbitals, made orthogonal by Löwdin's method, and our own script averages over energy, so counts and shares are approximate.", "A shell's centre is the mean energy of the middle 80% of its filled states, over all its element's atoms, and its marks are the means around their 10% and 90% points. Its count includes its share of the bonds, so a formally empty shell has one too.", "Energies are from the Fermi level, and states are counted down to −12 eV, or −17 for Sc 3d, Ge 4s, Ge 4p and Si 3p. A shell may have gaps between its marks, so its centre is a mean and needn't be a level. Weight in a distant band can pull a mark far out, and the centre too.", "Densities of states are of both spins, and are converged to about 5%, except beside narrow peaks and in dips. Those at the Fermi level are averaged over about 0.1 eV, so beside a steep edge they take in its tail.", "The rest of the states lies in shells that aren't named, such as most elements' outer s, or in no orbital, as between the atoms. Most metals' empty p shells aren't projected on, so their neighbours' counts and shares take in part of that weight.", "The d shell of Sc is wide enough to take in part of the neighbours' states, so its weight in the filled states and at the Fermi level can be too high."], "structure": {"cell": {"a": 6.683, "c": 3.74}, "sites": [["Sc", "3f", 0.4143, 0, 0], ["Rh", "3g", 0.761, 0, 0.5], ["Ge", "2d", "1/3", "2/3", 0.5], ["Si", "1a", 0, 0, 0]], "relaxed_in": "r²SCAN", "starting_structure": "a guess, made by putting other elements into another crystal's structure, and relaxing or resizing it with learned potentials"}, "values": {"filled_shells": {"Sc 3d": {"electrons_per_atom": 1.9, "centre_eV": -2.3, "lower_mark_eV": -6.5, "upper_mark_eV": -0.5}, "Rh 4d": {"electrons_per_atom": 8.3, "centre_eV": -2.98, "lower_mark_eV": -5.0, "upper_mark_eV": -1.4}, "Ge 4s": {"electrons_per_atom": 1.4, "centre_eV": -9.2, "lower_mark_eV": -10.0, "upper_mark_eV": -6.2}, "Ge 4p": {"electrons_per_atom": 3.2, "centre_eV": -2.94, "lower_mark_eV": -5.0, "upper_mark_eV": -0.9}, "Si 3p": {"electrons_per_atom": 2.8, "centre_eV": -4.07, "lower_mark_eV": -5.7, "upper_mark_eV": -1.0}}, "states_at_the_fermi_level_per_eV_per_atom": 0.33, "mean_states_per_eV_per_atom_in_ranges_from_the_fermi_level": {"−1.5 to 0 eV": 0.57, "−0.3 to 0 eV": 0.33, "0 to 0.3 eV": 0.37, "0 to 1.5 eV": 0.52}, "shares_at_the_fermi_level_percent": {"Rh 4d": 40, "Sc 3d": 33, "Ge 4p": 10, "Si 3p": 9, "Ge 4s": 1, "the rest": 7}, "states_at_the_fermi_level_per_eV_per_atom_of_its_element": {"Sc 3d": 0.33, "Rh 4d": 0.4, "Ge 4s": 0.022, "Ge 4p": 0.14, "Si 3p": 0.25}}, "ground_state": {"method": "r²SCAN", "program": "our DFT code", "energy_above_hull_meV_per_atom": 0, "magnetic_order": "none"}, "notes_on_the_results": {"notes": ["Within 1.5 eV of the Fermi level the density of states, per eV and atom and averaged over about 0.1 eV, is highest (0.82) at −1.15 eV. Within 1.5 eV of the Fermi level it is lowest (0.29) at +1.30 eV."]}, "run_times": {"this_property": ["Our DFT code, r²SCAN single point with density of states (9 atoms, 360 k-points, 2,592-point k-mesh for the density of states): 24 s on 16 vCPUs (AMD EPYC)."]}}